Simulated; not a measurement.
{"formula": "CsPTeO5", "space_group": "P-1", "property": "band gap", "method": {"name": "HSE06, without phonons or spin–orbit coupling, but for the values that name the coupling", "program": "dft", "known_error": "In our tests on crystals other than halides to which it gave 4 to 6 eV, HSE06 missed 14 measured band gaps by 0.4 eV on average, nearly always too narrow, and 28 edges of absorption by as much, either way."}, "notes": ["HSE06's band edges were sought on its k-mesh, at points where the ground state's bands lie at or near their edges, and where its own levels pointed to a narrower gap. So a place that symmetry doesn't fix is usually taken from those bands, and is only rough.", "The change that spin–orbit coupling makes to the gap is from HSE06 made self-consistent with it.", "Coordinates of k are in the reciprocal axes of the conventional cell."], "structure": {"cell": {"a": 6.576, "b": 7.312, "c": 7.585, "alpha": 103.03, "beta": 114.08, "gamma": 106.83}, "sites": [["Cs", "2i", 0.187, 0.0351, 0.3263], ["P", "2i", 0.3217, 0.5119, 0.1707], ["Te", "2i", 0.1806, 0.5841, 0.7502], ["O", "2i", 0.0424, 0.6716, 0.4791], ["O", "2i", 0.1059, 0.3907, 0.1966], ["O", "2i", 0.2288, 0.4088, 0.9282], ["O", "2i", 0.3992, 0.7407, 0.2386], ["O", "2i", 0.471, 0.5508, 0.7107]], "relaxed_in": "r²SCAN", "starting_structure": "a guess, made by putting other elements into another crystal's structure, and relaxing or resizing it with learned potentials"}, "values": {"band_gap_eV": 5.33, "gap_type": "indirect", "valence_top_at": "near k = (−0.43, 0.3, 0.34)", "conduction_bottom_at": "near k = (−0.14, 0.22, 0.45)", "least_direct_gap_eV": 5.48, "least_direct_gap_at": "near k = (−0.36, 0.36, 0.5)", "band_gap_with_spin_orbit_eV": 5.3, "least_direct_gap_with_spin_orbit_eV": 5.43}, "ground_state": {"method": "r²SCAN", "program": "dft", "energy_above_hull_meV_per_atom": 0, "band_gap_eV": 4.5, "band_gap_with_spin_orbit_eV": 4.46, "magnetic_order": "none"}, "run_times": {"this_property": ["HSE06 single point with band energies, 2 runs (16 atoms): 17 s (3×3×3 k-mesh, bands at 10 k-points) and 18 s (18 k-points, bands at 3 k-points) on 16 vCPUs.", "HSE06+SOC single point with band energies (16 atoms, 18 k-points, bands at 3 k-points): 2.3 min on 16 vCPUs (Intel Xeon).", "Together these used 46 vCPU-minutes."]}}